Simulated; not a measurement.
{"material": "Fd-3m Si(111) on R-3 ZnPdF₆(0001)", "family": "junctions of semiconductors and insulators", "design": {"substrate": "ZnPdF6", "film": "Si", "fit": 1}, "method": "Our DFT code. r²SCAN+rVV10 with PAW at 480 eV and a dipole correction, on two stoichiometric slabs that meet at one interface, in vacuum. A metal's slab is about 12 Å thick, and another's about 18 to 22 Å, or less in the densest crystals. The learned potential PET-MAD, with D3, thins the strained film, relaxes each slab's far face, and searches the placings of a few stored endings. It moves a magnetic metal, and some other magnets, only as a whole, and those thin as a usual metal does. For up to three pairs of endings, DFT then relaxes up to 6 Å on each side of the interface, with the rest of the film rigid, and the same atoms of each slab alone. The values are those of the pair with the highest work of separation less the cost of its two cuts, which is the potential's less what the bare slabs gain in DFT. Band edges are the unstrained bulk crystals' in HSE06, plus spin–orbit shifts from r²SCAN in VASP where an element is as heavy as Cu (in a magnet, only with Se, Br, Te or I). They are lined up by the atoms' potentials in each slab's middle, and followed to the interface along any field there. Where a metal's carriers enter r²SCAN's own bands, they are read just behind the relaxed atoms. The crystals were relaxed once beforehand in VASP's r²SCAN+rVV10, and PET-MAD ranked their faces.", "check_against_measurements": {"summary": "The valence offsets were compared with published measurements on 103 pairs, whatever face was measured, and the conduction offsets on 40, many of them derived from measured gaps. They were 0.91 and 0.93 eV off (root mean square). Half of the valence offsets were within 0.38 eV, but 19 missed by over 1 eV, and the worst by 3.9 eV. Sorted afterwards, those with a face that is said to be made neutral by a partly filled plane, or with a warning of a field, did no better than predicting no change, and those with a gap of over 6 eV were about 1.2 eV off. The work and the dipole are unchecked. About a fifth of the library was added after this comparison: most of its magnets, ordered alloys and semimetals, every crystal of over 24 atoms, and those with Pr, Nd or a noble gas.", "properties": {"valence offset": {"bar": "missed, with a mean error in a change of 0.92 eV, against a bar of 0.35 and 1.76 for predicting no change", "least_change_taken_as_resolved": "0.95 eV"}, "conduction offset": {"bar": "missed, with a mean error in a change of 0.70 eV, against a bar of 0.35 and 1.42 for predicting no change", "least_change_taken_as_resolved": "0.95 eV"}}}, "known_limit": "Our DFT code often warns that a k-mesh, which is shifted off Γ, lacks the crystal's symmetry. For 107 bulk crystals with that warning, the HSE06 gaps were within 0.1 eV of VASP's. Its effect on the slabs is untested.", "no_result": "In the learned potential PET-MAD the two crystals' atoms mix at once, so the search found no abrupt interface.", "run_times": ["HSE06 band edges of a bulk crystal in our DFT code, 2 runs (2 to 8 atoms): 6 to 15 s each on 16 vCPUs (AMD EPYC, Intel Xeon).", "r²SCAN+rVV10 potentials and edges of a bulk crystal in our DFT code, 2 runs (2 to 8 atoms): 5 to 8 s each on 16 vCPUs (AMD EPYC, Intel Xeon)."]}